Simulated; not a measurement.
{"material": "P-3m1 Ti₂O(0001) on R-3c Ga₂O₃(0001)", "family": "metals on semiconductors and insulators", "design": {"substrate": "Ga2O3 R-3c", "film": "Ti2O", "fit": 1}, "method": "One abrupt interface between two stoichiometric slabs in vacuum, at 0 K, with the film strained to the substrate. Indices are on the axes of each space group's standard setting. Each crystal was relaxed beforehand in r²SCAN+rVV10 in VASP. The learned potential PET-MAD ranked its faces and endings, and with D3 chose the arrangement, and but for magnetic metals and some other magnets set the film's thinning and inner displacements and each slab's far face, which DFT holds as they are. r²SCAN+rVV10 in our DFT code (PAW, 480 eV, dipole correction) relaxed up to 6 Å on each side of the interface, and the same atoms of each slab alone, for up to three pairs of endings. The values are those of the pair with the highest work of separation less the cost of its two cuts, which is the potential's less what the bare slabs gain in DFT. Band edges are those of the unstrained bulk crystals in HSE06, plus any spin–orbit shift from r²SCAN in VASP, lined up by the atoms' potentials in each slab's middle, and followed to the interface along any field there.", "check_against_measurements": {"summary": "The barriers were compared with published measurements on 249 pairs, whatever face was measured and with a pair's two barriers related by its measured gap, and were 0.45 eV off for electrons and 0.53 for holes (root mean square), with the largest misses on wide gaps. Their differences between two substrates under one metal beat predicting none, though for electrons only narrowly without the gaps of over 5 eV, but those between two metals on one substrate didn't: they were 0.44 eV off against 0.38, though 70% of those measured at 0.2 eV or more had the right sign. The works were compared with those of 62 pairs, mostly from liquid drops on ceramics or glass and then raised by 28% (the median by which the solid metals' calculated surface energies exceed their liquids' measured surface tensions), and were 0.76 J/m² too high on average, most of all on nitrides, SiC and diamond, and their differences were worse than predicting none (1.04 against 0.54 J/m²). The dipole is unchecked. Where two metals' barriers were calculated to differ by 0.65 eV or more, the measured difference was typically a third of that, so a ranking of metals is the calculation's, and may not hold in real contacts. The 25 electron barriers that were calculated at 0.6 eV or less, with 1.5 eV or more for holes, were 0.5 eV too low on average. About a fifth of the library was added after this comparison: most of its magnets, ordered alloys and semimetals, every crystal of over 24 atoms, and those with Pr, Nd or a noble gas. Eleven electron barriers with those metals, seven of them Cr's, were then 0.77 eV off, or 0.43 without Cr on BN, which was 2.2 eV too low. Three more were stopped unfinished.", "properties": {"electron barrier": {"bar": "missed, with an error in a change of substrate of 0.63 eV, against a bar of 0.40 and 1.31 for predicting no change", "least_change_taken_as_resolved": "0.65 eV"}, "hole barrier": {"bar": "missed, with an error in a change of substrate of 0.80 eV, against a bar of 0.40 and 1.71 for predicting no change", "least_change_taken_as_resolved": "0.8 eV"}}, "failed": {"a barrier's change between two metals on one substrate": "an error of 0.44 eV, against a bar of 0.40 and 0.38 for predicting no change", "work of separation": "an error in a change of 1.04 J/m², against a bar of 0.45 and 0.54 for predicting no change"}}, "known_limit": "Against measurements of liquid metals on crystals with a gap, this method's works of separation did worse than predicting no change. They are those of ideal, clean faces, and can be many times the measured ones, above all on diamond, SiC and nitrides. Our DFT code often warns that a k-mesh, which is shifted off Γ, lacks the crystal's symmetry. For 107 bulk crystals with that warning, the HSE06 gaps were within 0.1 eV of VASP's. Its effect on the slabs is untested.", "warnings": ["Nothing tests how far the two crystals would react in time, or whether this interface could be grown. Other faces, endings or oxygen contents can give very different values."], "caution": "Some of these results are doubtful; see the notes after them.", "substrate": {"formula": "Ga2O3", "space_group": "R-3c", "lattice_lengths_A": [4.985, 4.985, 13.421], "face": "(0001)", "cells_in_the_ending": 1, "outer_planes_before_relaxing": "Ga, O₃ at 0.8 Å, Ga at 1.6 Å, Ga at 2.2 Å", "on_the_relaxed_bare_face": "each element's outermost atom lies at a depth of 0.0 Å for Ga and 0.1 Å for O", "hse06_gap_eV": 4.63, "r2scan_rvv10_gap_without_spin_orbit_coupling_eV": 3.53, "spin_orbit_coupling_included": true, "bare_ionisation_energy_eV": 7.95, "bare_electron_affinity_eV": 3.31}, "film": {"formula": "Ti2O", "space_group": "P-3m1", "lattice_lengths_A": [2.948, 2.948, 4.814], "face": "(0001)", "cells_in_the_ending": 1, "outer_planes_before_relaxing": "Ti, Ti at 2.2 Å", "on_the_relaxed_bare_face": "each element's outermost atom lies at a depth of 0.0 Å for Ti and 3.5 Å for O", "note": "The lattice lengths are the unstrained crystal's, and the bare levels the strained film's.", "bare_work_function_eV": 4.8}, "fit": "3 cells of Ti₂O(0001) on 1 of Ga₂O₃(0001), with [01-10] along [1-210], in 21.5 Å² and 67 atoms; the film is strained by −2.4% and −2.4% in the plane and +1.7% along its normal", "values": {"electron_barrier_eV": 0.26, "hole_barrier_eV": 4.38, "work_of_separation_J_per_m2": 2.7, "shortest_distance_across_A": 2.12, "interface_dipole_eV": 1.23}, "standard_errors": {"electron_barrier_eV": 0.2, "hole_barrier_eV": 0.2, "interface_dipole_eV": 0.2}, "definitions": {"electron_barrier_eV": "The substrate's conduction edge less the Fermi level.", "hole_barrier_eV": "The Fermi level less the substrate's valence edge.", "work_of_separation_J_per_m2": "The energy to part the interface into two relaxed slabs, with the film still strained.", "shortest_distance_across_A": "The shortest distance between an atom of the substrate and one of the film.", "interface_dipole_eV": "How far joining raises the film's levels against the substrate's, from where a common vacuum level puts them.", "standard_errors": "Rough allowances for tied endings, a field in a slab, charge in r²SCAN's bands or a semimetal's gap on the k-mesh. They aren't statistical, and leave out the method's own error."}, "search": ["the learned potential PET-MAD, with D3's dispersion, relaxed 32 placings of 2 pairs of endings, and has a work of separation of 3.32 J/m² for this one", "Ga₂O₃ ends, before relaxing and in one cell of its face, in Ga, O₃ at 0.8 Å, Ga at 1.6 Å, Ga at 2.2 Å", "Ti₂O ends, before relaxing and in one cell of its face, in Ti, Ti at 2.2 Å"], "other_endings": [], "bonding": "shortest distance across 2.12 Å (Ti–O, the film's atom first); contacts within 1.17 times their covalent radii and 0.7 Å of both atoms' shortest: Ti–O 9.3 per nm² at 2.12–2.29 Å, Ti–Ga 13.9 per nm² at 2.56–2.59 Å", "structure": {"cell_A": [[4.985, 0.0, 0.0], [-2.493, 4.318, 0.0], [0.0, 0.0, 44.8]], "symbols": "Ga O O O Ga Ga O O O Ga Ga O O O Ga Ga O O O Ga Ga O O O Ga Ga O O O Ga Ga O O O Ga Ga O O O Ga O Ti Ti O Ti Ti O Ti Ti O Ti Ti O Ti Ti O Ti Ti O Ti Ti O Ti Ti O Ti Ti", "substrate_atoms": 40, "positions_from_the_learned_potential_A": [[-0.0, 2.88, 6.82], [1.77, 2.94, 6.95], [1.55, 0.06, 6.95], [4.15, 1.32, 6.96], [2.49, 1.44, 7.84], [4.98, 0.0, 8.2], [3.26, 2.78, 9.19], [0.95, 1.43, 9.19], [3.27, 0.11, 9.19], [-0.0, 2.88, 10.05], [2.49, 1.44, 10.61], [-0.76, 1.57, 11.44], [1.51, 2.88, 11.44], [-0.76, 4.19, 11.44], [2.49, 4.32, 12.27], [-0.0, 2.88, 12.86], [0.76, 1.31, 13.68], [0.98, 4.32, 13.68], [3.25, 3.01, 13.68], [2.49, 1.44, 14.51], [2.49, 4.32, 15.09], [1.74, 0.13, 15.92], [4.01, 1.44, 15.92], [1.74, 2.75, 15.92], [-0.0, 2.88, 16.74], [2.49, 1.44, 17.33], [0.76, 4.19, 18.2], [-1.52, 2.87, 18.2], [0.76, 1.57, 18.2], [0.0, 0.0, 18.95], [0.0, 2.88, 19.56], [1.72, 2.98, 20.46], [-0.95, 4.31, 20.46], [-0.77, 1.34, 20.46], [2.49, 1.44, 21.37], [2.49, 4.32, 21.71], [3.17, 2.82, 22.7], [0.96, 1.33, 22.71], [3.36, 0.16, 22.7], [0.0, 2.88, 23.04], [2.48, 4.3, 37.98], [1.65, 2.86, 37.06], [0.83, 4.3, 34.71], [2.49, 4.31, 33.41], [1.66, 2.87, 32.08], [0.83, 4.31, 29.83], [2.49, 4.31, 28.51], [1.66, 2.87, 27.2], [3.35, 0.05, 24.93], [2.48, 1.42, 37.98], [-0.84, 4.3, 37.06], [0.83, 1.43, 34.71], [2.49, 1.43, 33.41], [-0.83, 4.31, 32.08], [0.83, 1.43, 29.83], [2.49, 1.43, 28.51], [-0.83, 4.3, 27.2], [0.85, 1.39, 24.93], [-0.01, 2.86, 37.98], [4.14, 1.42, 37.06], [3.32, 2.86, 34.71], [-0.0, 2.87, 33.41], [4.15, 1.43, 32.08], [3.32, 2.87, 29.83], [-0.0, 2.87, 28.51], [-0.83, 1.43, 27.2], [3.26, 2.86, 24.92]], "relaxed_positions_A": [[-0.0, 2.88, 6.82], [1.77, 2.94, 6.95], [1.55, 0.06, 6.95], [4.15, 1.32, 6.96], [2.49, 1.44, 7.84], [4.98, 0.0, 8.2], [3.26, 2.78, 9.19], [0.95, 1.43, 9.19], [3.27, 0.11, 9.19], [-0.0, 2.88, 10.05], [2.49, 1.44, 10.61], [-0.76, 1.57, 11.44], [1.51, 2.88, 11.44], [-0.76, 4.19, 11.44], [2.49, 4.32, 12.27], [0.0, 2.88, 12.86], [0.76, 1.31, 13.68], [0.98, 4.32, 13.68], [3.25, 3.01, 13.68], [2.49, 1.44, 14.51], [2.49, 4.32, 15.09], [1.74, 0.13, 15.92], [4.01, 1.44, 15.92], [1.74, 2.75, 15.92], [0.0, 2.88, 16.74], [2.49, 1.44, 17.33], [0.76, 4.18, 18.14], [-1.51, 2.87, 18.14], [0.75, 1.56, 18.15], [0.0, -0.01, 18.95], [0.0, 2.86, 19.56], [1.74, 2.98, 20.38], [-0.94, 4.31, 20.38], [-0.79, 1.31, 20.4], [2.5, 1.43, 21.36], [2.5, 4.29, 21.69], [3.19, 2.82, 22.67], [0.98, 1.32, 22.56], [3.36, 0.12, 22.69], [0.03, 2.78, 23.12], [2.47, 4.39, 38.07], [1.64, 2.95, 37.15], [0.81, 4.39, 34.79], [2.48, 4.4, 33.49], [1.64, 2.96, 32.16], [0.81, 4.4, 29.94], [2.49, 4.41, 28.61], [1.65, 2.99, 27.28], [3.36, 0.22, 24.81], [2.47, 1.52, 38.07], [-0.85, 4.39, 37.15], [0.81, 1.52, 34.79], [2.48, 1.52, 33.49], [-0.85, 4.4, 32.16], [0.81, 1.52, 29.94], [2.47, 1.52, 28.61], [-0.81, 4.37, 27.26], [0.84, 1.55, 25.22], [-0.02, 2.95, 38.07], [4.13, 1.52, 37.15], [3.31, 2.96, 34.79], [-0.02, 2.96, 33.49], [4.14, 1.52, 32.16], [3.3, 2.96, 29.93], [-0.02, 2.95, 28.61], [-0.87, 1.52, 27.26], [3.19, 2.99, 24.95]], "largest_force_eV_per_A": 0.074}, "notes_on_the_results": {"warnings": ["The Fermi level has reached r²SCAN's own conduction band, whose carriers hold it back, so the barriers are less sure. The edges are read just behind the relaxed atoms."]}, "run_times": ["structure search with the learned potential PET-MAD and D3 (67 atoms): 177 s on 16 vCPUs (AMD EPYC).", "r²SCAN+rVV10 potentials and edges of a bulk crystal in our DFT code (10 atoms): 5 s on 16 vCPUs (AMD EPYC).", "HSE06 band edges of a bulk crystal in our DFT code (10 atoms): 7 s on 16 vCPUs (AMD EPYC).", "r²SCAN+rVV10 relaxation of a slab in our DFT code, 3 runs (27 to 67 atoms): 45 to 437 s each on 16 vCPUs (Intel Xeon).", "r²SCAN+rVV10 single point of a slab in our DFT code, 3 runs (27 to 67 atoms): 21 to 125 s each on 16 vCPUs (AMD EPYC, Intel Xeon)."]}